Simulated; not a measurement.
{"formula": "Ta3InC", "space_group": "Cmcm", "property": "Bader charges", "method": {"name": "r²SCAN, with Bader's analysis of the density", "program": "our DFT code", "known_error": "In our tests on over 100 crystals, our DFT code's and VASP's mean charges of an element differed by 0.01 e in the median, and by about 0.3 e at most, in perchlorates, where our DFT code's match a calculation with all the electrons."}, "notes": ["Sites are numbered by element in the order of the structure's list, and are given only where an element's atoms differ by 0.05 e or more.", "A Bader charge is not an oxidation state: in a salt it's usually smaller, and in an alloy it also counts how the atoms share the space.", "Our own script averages the atoms' charges, and gives any maximum of the density on a bond between two like atoms of a non-metal or metalloid to those atoms.", "Electrons between the atoms, as in an electride, count as an atom's unless the density has a maximum there.", "The values leave out spin–orbit coupling."], "values": {"mean_charges_e": {"Ta": 0.91, "In": -0.68, "C": -2.07}, "charges_of_unlike_sites_e": {"Ta1": 0.8, "Ta2": 0.97}, "mean_basin_volumes_Å3": {"Ta": 16.1, "In": 20.9, "C": 11.2}}, "structure": {"cell": {"a": 3.059, "b": 11.402, "c": 9.198}, "sites": [["Ta", "4c", 0, 0.023, 0.25], ["Ta", "8f", 0, 0.3727, 0.0177], ["In", "4c", 0, 0.7519, 0.25], ["C", "4a", 0, 0, 0]], "relaxed_in": "r²SCAN", "starting_structure": "a guess, made by putting other elements into a known structure and scaling its cell"}, "ground_state": {"method": "r²SCAN", "program": "our DFT code", "energy_above_hull_meV_per_atom": 115, "magnetic_order": "none"}, "run_times": {"this_property": ["Our DFT code, r²SCAN single point with Bader charges (10 atoms, 648 k-points): 46 s on 4 vCPUs (AMD EPYC)."]}}